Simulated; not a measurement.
{"series": "Adsorption of MeOH on α-Al₂O₃(1-102)", "what_changes": "how the surface is ended", "about": "These values are gathered from the members' own records, and the series may have further members that aren't given here. A pair of members is compared in the methods that have both. The methods disagree on it if two put it in opposite orders, each by more than any stated margin, and it's otherwise too close to tell if one is within that margin. Signs are counted likewise. A percentage is null where the mean size is within the margin. Agreement between methods doesn't show that they're right.", "quantities": [{"quantity": "adsorption energy, in eV", "methods_and_checks": ["Plane-wave PAW DFT, with one adsorbate in a periodic slab's cell. A learned potential proposed the poses, r²SCAN+rVV10 relaxed the best, and the other functionals took its lowest structure, which they relaxed again on metals and left as it was elsewhere, so another form may be lower in them. Each value is for the lowest structure found in which the adsorbate stays whole, counted from the clean slab and the free adsorbate, and is negative for binding. A member that reacted in every start, or in effect in its lowest structure, is missing. Reactions weren't searched for and no barrier was calculated, so a member with no remark on a lower product may be only metastable too. Members can also differ in their cell, as each one's coverage shows, and unlike surfaces in their slab's thickness and in how fully they're ended."], "members": [{"member": "bare α-Al₂O₃(1-102)", "note": "0.8 per nm²; O bonded to the surface's Al at 1.91 Å, hydrogen-bonded", "r²SCAN+rVV10": -1.8, "rev-vdW-DF2": -1.67, "RPBE-D3": -1.56, "HSE06-D3": -1.73, "ωB97M-V": -1.76}, {"member": "fluorinated α-Al₂O₃(1-102), with 8.2 terminal F and 8.2 bridging F per nm²", "note": "0.8 per nm²; O bonded to the surface's Al at 1.83 Å, hydrogen-bonded, with 2 Al–O and 1 Al–F bonds of the slab opened; counted from a metastable form of the clean slab; its class is unchecked against measurements", "r²SCAN+rVV10": -2.21, "rev-vdW-DF2": -1.99, "RPBE-D3": -1.82, "HSE06-D3": -2.07, "ωB97M-V": -2.18}, {"member": "hydroxylated α-Al₂O₃(1-102), with 4.1 terminal OH and 4.1 bridging OH per nm²", "note": "0.8 per nm²; O bonded to the surface's Al at 1.92 Å, hydrogen-bonded; counted from a metastable form of the clean slab; its class is unchecked against measurements", "r²SCAN+rVV10": -1.86, "rev-vdW-DF2": -1.63, "RPBE-D3": -1.54, "HSE06-D3": -1.76, "ωB97M-V": -1.82}], "agreement": {"margin": 0.05, "all methods": {"on_each_member's_sign": {"agree": 3, "disagree": 0}, "on_each_pair's_order": {"agree": 2, "disagree": 0, "too_close_to_tell": 1}}, "rev-vdW-DF2 against r²SCAN+rVV10": {"on_each_member's_sign": {"agree": 3, "disagree": 0}, "on_each_pair's_order": {"agree": 2, "disagree": 0, "too_close_to_tell": 1}, "mean_difference": 0.193, "mean_absolute_difference_as_percent_of_the_mean_size": 9.9, "mean_absolute_difference_in_changes_between_members_as_percent_of_their_mean_size": 24.4}, "RPBE-D3 against r²SCAN+rVV10": {"on_each_member's_sign": {"agree": 3, "disagree": 0}, "on_each_pair's_order": {"agree": 2, "disagree": 0, "too_close_to_tell": 1}, "mean_difference": 0.317, "mean_absolute_difference_as_percent_of_the_mean_size": 16.2, "mean_absolute_difference_in_changes_between_members_as_percent_of_their_mean_size": 36.6}, "HSE06-D3 against r²SCAN+rVV10": {"on_each_member's_sign": {"agree": 3, "disagree": 0}, "on_each_pair's_order": {"agree": 2, "disagree": 0, "too_close_to_tell": 1}, "mean_difference": 0.103, "mean_absolute_difference_as_percent_of_the_mean_size": 5.3, "mean_absolute_difference_in_changes_between_members_as_percent_of_their_mean_size": 17.1}, "ωB97M-V against r²SCAN+rVV10": {"on_each_member's_sign": {"agree": 3, "disagree": 0}, "on_each_pair's_order": {"agree": 3, "disagree": 0}, "mean_difference": 0.0367, "mean_absolute_difference_as_percent_of_the_mean_size": 1.9, "mean_absolute_difference_in_changes_between_members_as_percent_of_their_mean_size": 2.4}}}]}